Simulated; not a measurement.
{"material": "F-43m SiGe(110) on Pnnm FeAs₂(010)", "family": "junctions of semiconductors and insulators", "design": {"substrate": "FeAs2", "film": "SiGe", "fit": 1}, "method": "One abrupt interface between two stoichiometric slabs in vacuum, at 0 K, with the film strained to the substrate. Indices are on the axes of each space group's standard setting. Each crystal was relaxed beforehand in r²SCAN+rVV10 in VASP. The learned potential PET-MAD ranked its faces and endings, and with D3 chose the arrangement, and but for magnetic metals and some other magnets set the film's thinning and inner displacements and each slab's far face, which DFT holds as they are. r²SCAN+rVV10 in our DFT code (PAW, 480 eV, dipole correction) relaxed up to 6 Å on each side of the interface, and the same atoms of each slab alone, for up to three pairs of endings. The values are those of the pair with the highest work of separation less the cost of its two cuts, which is the potential's less what the bare slabs gain in DFT. Band edges are those of the unstrained bulk crystals in HSE06, plus any spin–orbit shift from r²SCAN in VASP, lined up by the atoms' potentials in each slab's middle, and followed to the interface along any field there.", "check_against_measurements": {"summary": "The valence offsets were compared with published measurements on 103 pairs, whatever face was measured, and the conduction offsets on 40, many of them derived from measured gaps. They were 0.91 and 0.93 eV off (root mean square). Half of the valence offsets were within 0.38 eV, but 19 missed by over 1 eV, and the worst by 3.9 eV. Sorted afterwards, those with a face that is said to be made neutral by a partly filled plane, or with a warning of a field, did no better than predicting no change, and those with a gap of over 6 eV were about 1.2 eV off. The work and the dipole are unchecked. About a fifth of the library was added after this comparison: most of its magnets, ordered alloys and semimetals, every crystal of over 24 atoms, and those with Pr, Nd or a noble gas.", "properties": {"valence offset": {"bar": "missed, with a mean error in a change of 0.92 eV, against a bar of 0.35 and 1.76 for predicting no change", "least_change_taken_as_resolved": "0.95 eV"}, "conduction offset": {"bar": "missed, with a mean error in a change of 0.70 eV, against a bar of 0.35 and 1.42 for predicting no change", "least_change_taken_as_resolved": "0.95 eV"}}}, "known_limit": "Our DFT code often warns that a k-mesh, which is shifted off Γ, lacks the crystal's symmetry. For 107 bulk crystals with that warning, the HSE06 gaps were within 0.1 eV of VASP's. Its effect on the slabs is untested.", "warnings": ["FeAs₂ is taken to have no magnetic order, and so has no spin here, whether or not r²SCAN would give it a moment.", "Nothing tests how far the two crystals would react in time, or whether this interface could be grown. Other faces, endings or oxygen contents can give very different values."], "caution": "Some of these results are doubtful; see the notes after them.", "substrate": {"formula": "FeAs2", "space_group": "Pnnm", "lattice_lengths_A": [5.241, 5.952, 2.864], "face": "(010)", "cells_in_the_ending": 1, "outer_planes_before_relaxing": "As, Fe at 0.8 Å, As at 1.6 Å, As at 3.0 Å", "on_the_relaxed_bare_face": "each element's outermost atom lies at a depth of 0.0 Å for As and 1.0 Å for Fe", "hse06_gap_eV": 1.32, "r2scan_rvv10_gap_without_spin_orbit_coupling_eV": 0.52, "spin_orbit_coupling_included": true, "bare_ionisation_energy_eV": 5.92, "bare_electron_affinity_eV": 4.59}, "film": {"formula": "SiGe", "space_group": "F-43m", "lattice_lengths_A": [5.53, 5.53, 5.53], "face": "(110)", "cells_in_the_ending": 1, "outer_planes_before_relaxing": "SiGe, SiGe at 2.0 Å", "on_the_relaxed_bare_face": "each element's outermost atom lies at a depth of 0.0 Å for Ge and 0.7 Å for Si", "note": "The lattice lengths are the unstrained crystal's, and the bare levels the strained film's.", "hse06_gap_eV": 1.01, "r2scan_rvv10_gap_without_spin_orbit_coupling_eV": 0.72, "spin_orbit_coupling_included": true, "bare_ionisation_energy_eV": 5.2, "bare_electron_affinity_eV": 4.19}, "fit": "4 cells of SiGe(110) on 6 of FeAs₂(010), with [001] along [001], in 90.0 Å² and 248 atoms; the film is strained by +3.6% and +0.5% in the plane and −1.2% along its normal", "values": {"valence_offset_eV": 0.48, "conduction_offset_eV": 0.16, "work_of_separation_J_per_m2": 1.57, "shortest_distance_across_A": 2.37, "interface_dipole_eV": -0.24, "alignment": "staggered (type II), with the lower conduction edge in FeAs₂ and the higher valence edge in SiGe"}, "standard_errors": {}, "definitions": {"valence_offset_eV": "The film's valence edge less the substrate's.", "conduction_offset_eV": "The film's conduction edge less the substrate's.", "work_of_separation_J_per_m2": "The energy to part the interface into two relaxed slabs, with the film still strained.", "shortest_distance_across_A": "The shortest distance between an atom of the substrate and one of the film.", "interface_dipole_eV": "How far joining raises the film's levels against the substrate's, from where a common vacuum level puts them."}, "search": ["the learned potential PET-MAD, with D3's dispersion, relaxed 32 placings, and has a work of separation of 1.66 J/m² for this one", "FeAs₂ ends, before relaxing and in one cell of its face, in As, Fe at 0.8 Å, As at 1.6 Å, As at 3.0 Å", "SiGe ends, before relaxing and in one cell of its face, in SiGe, SiGe at 2.0 Å", "the far face of SiGe, away from the interface, is capped with hydrogen, which the count of atoms includes"], "other_endings": [], "bonding": "shortest distance across 2.37 Å (Si–As, the film's atom first); contacts within 1.17 times their covalent radii and 0.7 Å of both atoms' shortest: Si–As 2.2 per nm² at 2.37–2.43 Å, Ge–As 3.3 per nm² at 2.41–2.57 Å, Si–Fe 2.2 per nm² at 2.43–2.60 Å, Ge–Fe 1.1 per nm² at 2.59 Å", "structure": {"cell_A": [[5.727, 0.0, 0.0], [0.0, 15.723, 0.0], [0.0, 0.0, 60.48]], "symbols": "As Fe As As Fe As As Fe As As Fe As As Fe As As Fe As As Fe As As Fe As As Fe As As Fe As As Fe As As Fe As As Fe As As Fe As As Fe As As Fe As As Fe As As Fe As As Fe As As Fe As As Fe As As Fe As As Fe As As Fe As As Fe As As Fe As As Fe As As Fe As As Fe As As Fe As As Fe As As Fe As As Fe As As Fe As As Fe As As Fe As As Fe As As Fe As As Fe As As Fe As As Fe As As Fe As As Fe As As Fe As As Fe As As Fe As As Fe As As Fe As Ge Si Ge Si Ge Si Ge Si Ge Si Ge Si Ge Si Ge Si Ge Si Ge Si Ge Si Ge Si H H Ge Si Ge Si Ge Si Ge Si Ge Si Ge Si Ge Si Ge Si Ge Si Ge Si Ge Si Ge Si H H Ge Si Ge Si Ge Si Ge Si Ge Si Ge Si Ge Si Ge Si Ge Si Ge Si Ge Si Ge Si H H Ge Si Ge Si Ge Si Ge Si Ge Si Ge Si Ge Si Ge Si Ge Si Ge Si Ge Si Ge Si H H", "substrate_atoms": 144, "positions_from_the_learned_potential_A": [[0.0, 4.29, 6.91], [1.43, 2.69, 7.87], [0.0, 0.96, 8.55], [1.43, 3.56, 9.94], [0.0, 0.0, 10.73], [1.43, 1.67, 11.54], [0.0, 4.31, 12.86], [1.43, 2.62, 13.68], [0.0, 0.94, 14.5], [1.43, 3.56, 15.84], [0.0, 0.0, 16.66], [1.43, 1.69, 17.47], [0.0, 4.31, 18.81], [1.43, 2.62, 19.63], [0.0, 0.94, 20.45], [1.43, 3.56, 21.79], [0.0, 0.0, 22.61], [1.43, 1.69, 23.43], [5.72, 4.28, 24.75], [1.44, 2.62, 25.59], [0.01, 0.92, 26.35], [1.45, 3.64, 27.71], [0.04, 0.01, 28.44], [1.39, 1.73, 29.25], [0.0, 9.53, 6.91], [1.43, 7.93, 7.87], [0.0, 6.2, 8.55], [1.43, 8.8, 9.94], [0.0, 5.25, 10.73], [1.43, 6.91, 11.54], [0.0, 9.55, 12.86], [1.43, 7.86, 13.68], [0.0, 6.18, 14.5], [1.43, 8.8, 15.84], [0.0, 5.24, 16.66], [1.43, 6.93, 17.47], [0.0, 9.55, 18.81], [1.43, 7.86, 19.63], [0.0, 6.18, 20.45], [1.43, 8.8, 21.79], [0.0, 5.24, 22.61], [1.43, 6.93, 23.43], [0.0, 9.52, 24.73], [1.43, 7.85, 25.59], [5.72, 6.17, 26.35], [1.43, 8.84, 27.73], [5.67, 5.29, 28.45], [1.38, 6.86, 29.28], [0.0, 14.77, 6.91], [1.43, 13.17, 7.87], [0.0, 11.44, 8.55], [1.43, 14.04, 9.94], [0.0, 10.49, 10.73], [1.43, 12.15, 11.54], [0.0, 14.79, 12.86], [1.43, 13.1, 13.68], [0.0, 11.42, 14.5], [1.43, 14.04, 15.84], [0.0, 10.48, 16.66], [1.43, 12.17, 17.47], [0.0, 14.79, 18.81], [1.43, 13.1, 19.63], [0.0, 11.42, 20.45], [1.43, 14.04, 21.79], [0.0, 10.48, 22.61], [1.43, 12.17, 23.43], [5.72, 14.77, 24.73], [1.43, 13.12, 25.54], [5.72, 11.41, 26.32], [1.42, 14.08, 27.62], [0.02, 10.53, 28.42], [1.33, 12.27, 29.24], [2.87, 4.29, 6.91], [4.29, 2.69, 7.87], [2.87, 0.96, 8.55], [4.3, 3.56, 9.94], [2.87, 0.0, 10.73], [4.3, 1.67, 11.54], [2.86, 4.31, 12.86], [4.3, 2.62, 13.68], [2.86, 0.94, 14.5], [4.3, 3.56, 15.84], [2.86, 0.0, 16.66], [4.3, 1.69, 17.47], [2.86, 4.31, 18.81], [4.3, 2.62, 19.63], [2.86, 0.94, 20.45], [4.3, 3.56, 21.79], [2.86, 0.0, 22.61], [4.3, 1.69, 23.43], [2.87, 4.3, 24.76], [4.29, 2.61, 25.59], [2.86, 0.92, 26.4], [4.3, 3.6, 27.69], [2.84, 15.69, 28.65], [4.4, 1.64, 29.28], [2.87, 9.53, 6.91], [4.29, 7.93, 7.87], [2.87, 6.2, 8.55], [4.3, 8.8, 9.94], [2.87, 5.25, 10.73], [4.3, 6.91, 11.54], [2.86, 9.55, 12.86], [4.3, 7.86, 13.68], [2.86, 6.18, 14.5], [4.3, 8.8, 15.84], [2.86, 5.24, 16.66], [4.3, 6.93, 17.47], [2.86, 9.55, 18.81], [4.3, 7.86, 19.63], [2.86, 6.18, 20.45], [4.3, 8.8, 21.79], [2.86, 5.24, 22.61], [4.3, 6.93, 23.43], [2.85, 9.54, 24.74], [4.29, 7.88, 25.56], [2.88, 6.17, 26.37], [4.27, 8.9, 27.66], [2.98, 5.29, 28.53], [4.33, 7.05, 29.22], [2.87, 14.77, 6.91], [4.29, 13.17, 7.87], [2.87, 11.44, 8.55], [4.3, 14.04, 9.94], [2.87, 10.49, 10.73], [4.3, 12.15, 11.54], [2.86, 14.79, 12.86], [4.3, 13.1, 13.68], [2.86, 11.42, 14.5], [4.3, 14.04, 15.84], [2.86, 10.48, 16.66], [4.3, 12.17, 17.47], [2.86, 14.79, 18.81], [4.3, 13.1, 19.63], [2.86, 11.42, 20.45], [4.3, 14.04, 21.79], [2.86, 10.48, 22.61], [4.3, 12.17, 23.43], [2.87, 14.79, 24.75], [4.29, 13.11, 25.57], [2.84, 11.42, 26.35], [4.3, 14.08, 27.72], [2.74, 10.57, 28.53], [4.33, 12.13, 29.21], [0.72, 6.48, 52.28], [5.08, 8.44, 52.3], [3.61, 4.51, 50.41], [2.2, 6.47, 50.41], [0.75, 6.47, 48.48], [5.05, 4.5, 48.48], [3.61, 4.5, 46.55], [2.19, 6.47, 46.55], [0.74, 6.47, 44.62], [5.05, 4.5, 44.62], [3.61, 4.5, 42.69], [2.19, 6.47, 42.69], [0.74, 6.47, 40.75], [5.05, 4.5, 40.75], [3.61, 4.5, 38.82], [2.19, 6.47, 38.82], [0.74, 6.47, 36.89], [5.05, 4.5, 36.89], [3.57, 4.49, 34.95], [2.18, 6.45, 34.99], [0.56, 6.42, 33.22], [4.85, 4.51, 32.91], [3.32, 4.55, 30.92], [2.1, 6.54, 31.49], [1.55, 6.48, 53.57], [4.27, 8.44, 53.55], [0.72, 10.41, 52.28], [5.08, 12.37, 52.3], [3.61, 8.44, 50.41], [2.2, 10.4, 50.41], [0.75, 10.4, 48.48], [5.05, 8.43, 48.48], [3.61, 8.43, 46.55], [2.19, 10.4, 46.55], [0.74, 10.4, 44.62], [5.05, 8.43, 44.62], [3.61, 8.43, 42.69], [2.19, 10.4, 42.69], [0.74, 10.4, 40.75], [5.05, 8.43, 40.75], [3.61, 8.43, 38.82], [2.19, 10.4, 38.82], [0.74, 10.4, 36.89], [5.05, 8.43, 36.89], [3.58, 8.46, 34.99], [2.2, 10.43, 34.91], [0.9, 10.37, 32.85], [5.14, 8.48, 33.16], [3.69, 8.28, 31.34], [2.5, 10.33, 30.89], [1.55, 10.41, 53.57], [4.27, 12.37, 53.55], [0.72, 14.34, 52.28], [5.08, 0.58, 52.3], [3.61, 12.37, 50.41], [2.2, 14.33, 50.41], [0.75, 14.33, 48.48], [5.05, 12.37, 48.48], [3.61, 12.36, 46.55], [2.19, 14.33, 46.55], [0.74, 14.33, 44.62], [5.05, 12.36, 44.62], [3.61, 12.36, 42.69], [2.19, 14.33, 42.69], [0.74, 14.33, 40.75], [5.05, 12.36, 40.75], [3.61, 12.36, 38.82], [2.19, 14.33, 38.82], [0.74, 14.33, 36.89], [5.05, 12.36, 36.89], [3.68, 12.37, 34.94], [2.22, 14.32, 34.91], [0.87, 14.36, 32.88], [5.27, 12.38, 33.1], [3.61, 12.43, 31.47], [2.17, 14.27, 30.76], [1.55, 14.34, 53.57], [4.27, 0.58, 53.55], [0.72, 2.54, 52.28], [5.08, 4.51, 52.3], [3.61, 0.57, 50.41], [2.2, 2.54, 50.41], [0.75, 2.54, 48.48], [5.05, 0.57, 48.48], [3.61, 0.57, 46.55], [2.19, 2.54, 46.55], [0.74, 2.54, 44.62], [5.05, 0.57, 44.62], [3.61, 0.57, 42.69], [2.19, 2.54, 42.69], [0.74, 2.54, 40.75], [5.05, 0.57, 40.75], [3.61, 0.57, 38.82], [2.19, 2.54, 38.82], [0.74, 2.54, 36.89], [5.05, 0.57, 36.89], [3.6, 0.56, 34.96], [2.15, 2.54, 34.95], [0.55, 2.58, 33.13], [5.09, 0.51, 33.07], [3.47, 0.62, 31.31], [2.06, 2.54, 31.36], [1.55, 2.55, 53.57], [4.27, 4.51, 53.55]], "relaxed_positions_A": [[0.0, 4.29, 6.91], [1.43, 2.69, 7.87], [0.0, 0.96, 8.55], [1.43, 3.56, 9.94], [0.0, 0.0, 10.73], [1.43, 1.67, 11.54], [0.0, 4.31, 12.86], [1.43, 2.62, 13.68], [0.0, 0.94, 14.5], [1.43, 3.56, 15.84], [0.0, 0.0, 16.66], [1.43, 1.69, 17.47], [0.0, 4.31, 18.81], [1.43, 2.62, 19.63], [0.0, 0.94, 20.45], [1.43, 3.56, 21.79], [0.0, 0.0, 22.61], [1.43, 1.69, 23.43], [5.72, 4.28, 24.78], [1.44, 2.63, 25.61], [0.01, 0.93, 26.37], [1.47, 3.66, 27.78], [0.06, 0.02, 28.45], [1.47, 1.71, 29.3], [0.0, 9.53, 6.91], [1.43, 7.93, 7.87], [0.0, 6.2, 8.55], [1.43, 8.8, 9.94], [0.0, 5.25, 10.73], [1.43, 6.91, 11.54], [0.0, 9.55, 12.86], [1.43, 7.86, 13.68], [0.0, 6.18, 14.5], [1.43, 8.8, 15.84], [0.0, 5.24, 16.66], [1.43, 6.93, 17.47], [0.0, 9.55, 18.81], [1.43, 7.86, 19.63], [0.0, 6.18, 20.45], [1.43, 8.8, 21.79], [0.0, 5.24, 22.61], [1.43, 6.93, 23.43], [0.01, 9.52, 24.75], [1.43, 7.84, 25.62], [5.72, 6.17, 26.4], [1.44, 8.82, 27.79], [5.62, 5.29, 28.51], [1.44, 6.82, 29.32], [0.0, 14.77, 6.91], [1.43, 13.17, 7.87], [0.0, 11.44, 8.55], [1.43, 14.04, 9.94], [0.0, 10.49, 10.73], [1.43, 12.15, 11.54], [0.0, 14.79, 12.86], [1.43, 13.1, 13.68], [0.0, 11.42, 14.5], [1.43, 14.04, 15.84], [0.0, 10.48, 16.66], [1.43, 12.17, 17.47], [0.0, 14.79, 18.81], [1.43, 13.1, 19.63], [0.0, 11.42, 20.45], [1.43, 14.04, 21.79], [0.0, 10.48, 22.61], [1.43, 12.17, 23.43], [5.73, 14.77, 24.75], [1.42, 13.1, 25.55], [5.72, 11.41, 26.33], [1.39, 14.01, 27.69], [-0.0, 10.51, 28.42], [1.29, 12.22, 29.39], [2.87, 4.29, 6.91], [4.29, 2.69, 7.87], [2.87, 0.96, 8.55], [4.3, 3.56, 9.94], [2.87, 0.0, 10.73], [4.3, 1.67, 11.54], [2.86, 4.31, 12.86], [4.3, 2.62, 13.68], [2.86, 0.94, 14.5], [4.3, 3.56, 15.84], [2.86, 0.0, 16.66], [4.3, 1.69, 17.47], [2.86, 4.31, 18.81], [4.3, 2.62, 19.63], [2.86, 0.94, 20.45], [4.3, 3.56, 21.79], [2.86, 0.0, 22.61], [4.3, 1.69, 23.43], [2.87, 4.29, 24.77], [4.29, 2.59, 25.62], [2.85, 0.91, 26.4], [4.31, 3.55, 27.76], [2.76, 15.66, 28.54], [4.34, 1.53, 29.33], [2.87, 9.53, 6.91], [4.29, 7.93, 7.87], [2.87, 6.2, 8.55], [4.3, 8.8, 9.94], [2.87, 5.25, 10.73], [4.3, 6.91, 11.54], [2.86, 9.55, 12.86], [4.3, 7.86, 13.68], [2.86, 6.18, 14.5], [4.3, 8.8, 15.84], [2.86, 5.24, 16.66], [4.3, 6.93, 17.47], [2.86, 9.55, 18.81], [4.3, 7.86, 19.63], [2.86, 6.18, 20.45], [4.3, 8.8, 21.79], [2.86, 5.24, 22.61], [4.3, 6.93, 23.43], [2.85, 9.54, 24.76], [4.28, 7.88, 25.58], [2.89, 6.17, 26.4], [4.24, 8.91, 27.68], [3.07, 5.3, 28.55], [4.36, 7.09, 29.27], [2.87, 14.77, 6.91], [4.29, 13.17, 7.87], [2.87, 11.44, 8.55], [4.3, 14.04, 9.94], [2.87, 10.49, 10.73], [4.3, 12.15, 11.54], [2.86, 14.79, 12.86], [4.3, 13.1, 13.68], [2.86, 11.42, 14.5], [4.3, 14.04, 15.84], [2.86, 10.48, 16.66], [4.3, 12.17, 17.47], [2.86, 14.79, 18.81], [4.3, 13.1, 19.63], [2.86, 11.42, 20.45], [4.3, 14.04, 21.79], [2.86, 10.48, 22.61], [4.3, 12.17, 23.43], [2.85, 14.78, 24.75], [4.28, 13.11, 25.57], [2.83, 11.43, 26.37], [4.27, 14.1, 27.7], [2.73, 10.59, 28.55], [4.31, 12.16, 29.18], [0.88, 6.61, 52.38], [5.24, 8.58, 52.4], [3.77, 4.64, 50.51], [2.36, 6.61, 50.51], [0.91, 6.6, 48.58], [5.21, 4.64, 48.58], [3.77, 4.64, 46.65], [2.35, 6.6, 46.65], [0.9, 6.6, 44.72], [5.21, 4.64, 44.72], [3.77, 4.64, 42.79], [2.35, 6.6, 42.79], [0.9, 6.6, 40.86], [5.21, 4.64, 40.86], [3.77, 4.64, 38.93], [2.35, 6.6, 38.92], [0.9, 6.6, 36.99], [5.21, 4.64, 36.99], [3.73, 4.63, 35.07], [2.33, 6.58, 35.09], [0.71, 6.53, 33.32], [4.99, 4.63, 33.03], [3.5, 4.63, 31.01], [2.21, 6.6, 31.55], [1.71, 6.61, 53.68], [4.43, 8.58, 53.65], [0.88, 10.54, 52.38], [5.24, 12.51, 52.4], [3.77, 8.57, 50.51], [2.36, 10.54, 50.51], [0.91, 10.54, 48.58], [5.21, 8.57, 48.58], [3.77, 8.57, 46.65], [2.35, 10.53, 46.65], [0.9, 10.53, 44.72], [5.21, 8.57, 44.72], [3.77, 8.57, 42.79], [2.35, 10.53, 42.79], [0.9, 10.53, 40.86], [5.21, 8.57, 40.86], [3.77, 8.57, 38.93], [2.35, 10.53, 38.92], [0.9, 10.53, 36.99], [5.21, 8.57, 36.99], [3.73, 8.59, 35.08], [2.35, 10.56, 35.0], [1.02, 10.48, 32.94], [5.27, 8.58, 33.23], [3.77, 8.37, 31.42], [2.56, 10.43, 30.97], [1.71, 10.54, 53.68], [4.43, 12.51, 53.65], [0.88, 14.47, 52.38], [5.24, 0.72, 52.4], [3.77, 12.5, 50.51], [2.36, 14.47, 50.51], [0.91, 14.47, 48.58], [5.21, 12.5, 48.58], [3.77, 12.5, 46.65], [2.35, 14.46, 46.65], [0.9, 14.46, 44.72], [5.21, 12.5, 44.72], [3.77, 12.5, 42.79], [2.35, 14.46, 42.79], [0.9, 14.46, 40.86], [5.21, 12.5, 40.86], [3.77, 12.5, 38.93], [2.35, 14.46, 38.92], [0.9, 14.46, 36.99], [5.21, 12.5, 36.99], [3.85, 12.49, 35.01], [2.37, 14.44, 35.01], [1.05, 14.51, 32.96], [5.4, 12.51, 33.1], [3.7, 12.57, 31.47], [2.49, 14.64, 30.91], [1.71, 14.47, 53.68], [4.43, 0.72, 53.65], [0.88, 2.68, 52.38], [5.24, 4.65, 52.4], [3.77, 0.71, 50.51], [2.36, 2.68, 50.51], [0.91, 2.67, 48.58], [5.21, 0.71, 48.58], [3.77, 0.71, 46.65], [2.35, 2.67, 46.65], [0.9, 2.67, 44.72], [5.21, 0.71, 44.72], [3.77, 0.71, 42.79], [2.35, 2.67, 42.79], [0.9, 2.67, 40.86], [5.21, 0.71, 40.86], [3.77, 0.71, 38.93], [2.35, 2.67, 38.92], [0.9, 2.67, 36.99], [5.21, 0.71, 36.99], [3.74, 0.69, 35.1], [2.33, 2.69, 35.08], [0.76, 2.76, 33.26], [5.34, 0.7, 33.31], [3.74, 0.84, 31.64], [2.21, 2.63, 31.43], [1.71, 2.68, 53.68], [4.43, 4.65, 53.65]], "largest_force_eV_per_A": 0.06}, "notes_on_the_results": {"warnings": ["Alone, the slab of SiGe has states deep in its gap, as a face that isn't fully reconstructed does. Its bare levels, the dipole and the work may therefore be far from a real surface's, and so may the line-up where the crystals hardly bond.", "The joined cell has next to no gap in r²SCAN, so the offsets depend on how the states there are filled."]}, "run_times": ["structure search with the learned potential PET-MAD and D3 (248 atoms): 411 s on 16 vCPUs (AMD EPYC).", "r²SCAN+rVV10 potentials and edges of a bulk crystal in our DFT code, 2 runs (2 to 6 atoms): 3 to 11 s each on 16 vCPUs (AMD EPYC).", "HSE06 band edges of a bulk crystal in our DFT code, 2 runs (2 to 6 atoms): 4 to 8 s each on 16 vCPUs (AMD EPYC).", "r²SCAN+rVV10 relaxation of a slab in our DFT code, 4 runs (104 to 248 atoms): 117 to 3,929 s each on 16 vCPUs (AMD EPYC, Intel Xeon).", "r²SCAN+rVV10 single point of a slab in our DFT code, 3 runs (104 to 248 atoms): 74 to 652 s each on 16 vCPUs (AMD EPYC, Intel Xeon)."]}